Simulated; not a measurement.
{"formula": "Ag2ZnGeSe4", "space_group": "I-4", "property": "Seebeck coefficient against doping and temperature", "of": {"carriers": "holes"}, "method": {"name": "Boltzmann equation at a constant relaxation time, on r²SCAN's bands with spin–orbit coupling", "program": "The DFT code and BoltzTraP2 26.3.1", "known_error": "In our tests on 18 doped crystals with gaps under 1 eV in r²SCAN, it missed 76 measured coefficients by 24 μV/K in the median, and nine in ten by under 100."}, "notes": ["BoltzTraP2 interpolated the bands from 263 k-points that symmetry leaves distinct, and misses further points near the edges by about 2 meV.", "Each mass is that of one parabolic band with as many holes and the same conductivity or Seebeck coefficient. Those are of the holes alone, and count the undoped crystal's own among them.", "The values without an axis are for grains of all orientations side by side.", "While one sign of carrier conducts, the coefficient depends on how the relaxation time changes with energy, and not on its length. The second set of values has scattering in proportion to the density of states, which in doped crystals missed measurements by more, nearly always falling short, and sometimes had the wrong sign.", "Doping only moves the Fermi level in the static crystal's bands, which is crude at 10²¹ per cm³. Phonon drag and polarons are left out, and whether the crystal can be so doped or so heated isn't calculated.", "The remaining notes are on the crystal's structure and ground state.", "r²SCAN puts Cu's and Ag's filled d levels too high, so such a compound's gap is typically 0.6 to 1.1 eV too narrow, and can close."], "caution": "Some of these results are doubtful; see the notes after them.", "values": {"net_doping_per_cm3": [1e+18, 1e+19, 1e+20, 1e+21], "seebeck_coefficient_microvolt_per_K": {"300 K": [450, 266, 137, 67], "600 K": [613, 425, 248, 117], "900 K": [-2, 485, 319, 154]}, "seebeck_coefficient_with_scattering_by_density_of_states_microvolt_per_K": {"300 K": [344, 158, 37, 1], "600 K": [330, 284, 114, 19], "900 K": [-390, -58, 178, 51]}, "seebeck_coefficient_by_axis_microvolt_per_K": {"a": {"300 K": [484, 295, 149, 67], "600 K": [629, 440, 258, 119], "900 K": [10, 494, 326, 156]}, "c": {"300 K": [416, 232, 116, 66], "600 K": [585, 398, 230, 113], "900 K": [-25, 467, 306, 148]}}, "conductivity_over_relaxation_time_1e18_per_ohm_m_s": {"300 K": [0.051, 0.48, 3.8, 26], "600 K": [0.035, 0.34, 3.1, 23], "900 K": [0.076, 0.26, 2.4, 19]}, "conductivity_over_relaxation_time_by_axis_1e18_per_ohm_m_s": {"a": {"300 K": [0.039, 0.39, 3.7, 27], "600 K": [0.032, 0.32, 3.1, 24], "900 K": [0.074, 0.26, 2.4, 20]}, "c": {"300 K": [0.075, 0.67, 4.1, 25], "600 K": [0.039, 0.38, 3.2, 21], "900 K": [0.08, 0.26, 2.4, 18]}}, "undoped_seebeck_coefficient_microvolt_per_K": {"600 K": -398, "900 K": -276}, "undoped_seebeck_coefficient_with_scattering_by_density_of_states_microvolt_per_K": {"600 K": -528, "900 K": -334}, "undoped_seebeck_coefficient_by_axis_microvolt_per_K": {"a": {"600 K": -400, "900 K": -272}, "c": {"600 K": -395, "900 K": -282}}, "undoped_conductivity_over_relaxation_time_1e18_per_ohm_m_s": {"600 K": 0.0071, "900 K": 0.12}, "undoped_conductivity_over_relaxation_time_by_axis_1e18_per_ohm_m_s": {"a": {"600 K": 0.0068, "900 K": 0.11}, "c": {"600 K": 0.0078, "900 K": 0.12}}, "undoped_carriers_of_each_sign_per_cm3": {"600 K": 2.7e+16, "900 K": 5.3e+17}, "fermi_level_below_the_valence_band_top_eV": {"300 K": [-0.07, 0.0, 0.08, 0.23], "600 K": [-0.22, -0.1, 0.03, 0.2], "900 K": [-0.4, -0.23, -0.05, 0.16]}, "conductivity_mass_in_electron_masses": {"300 K": [0.55, 0.58, 0.73, 1.1], "600 K": [0.82, 0.83, 0.91, 1.2], "900 K": [1.1, 1.1, 1.2, 1.5]}, "seebeck_mass_in_electron_masses": {"300 K": [0.72, 0.77, 1.2, 2.3], "600 K": [1.3, 1.4, 1.6, 2.2], "900 K": [1.8, 1.8, 1.8, 2.1]}, "highest_power_factor_over_relaxation_time_1e10_W_per_m_K2_s": {"300 K": 12, "600 K": 32, "900 K": 46}, "doping_at_that_power_factor_per_cm3": {"300 K": 1e+21, "600 K": 8e+20, "900 K": 9e+20}, "seebeck_coefficient_at_that_power_factor_microvolt_per_K": {"300 K": 68, "600 K": 127, "900 K": 159}, "with_a_coefficient_of_at_least_100_microvolt_per_K": {"highest_power_factor_over_relaxation_time_1e10_W_per_m_K2_s": {"300 K": 9.8}, "doping_at_that_power_factor_per_cm3": {"300 K": 3e+20}, "seebeck_coefficient_at_that_power_factor_microvolt_per_K": {"300 K": 101}}, "gap_of_these_bands_eV": 0.64}, "structure": {"cell": {"a": 6.005, "c": 11.012}, "sites": [["Ag", "2a", 0, 0, 0], ["Ag", "2c", 0, 0.5, 0.25], ["Zn", "2b", 0, 0, 0.5], ["Ge", "2d", 0, 0.5, 0.75], ["Se", "8g", 0.2171, 0.2576, 0.6261]], "relaxed_in": "r²SCAN", "starting_structure": "a guess, made by putting other elements into another crystal's structure, and relaxing or resizing it with learned potentials"}, "ground_state": {"method": "r²SCAN", "program": "dft", "energy_above_hull_meV_per_atom": 0, "magnetic_order": "none"}, "notes_on_the_results": {"notes": ["The undoped crystal's own electrons and holes change the coefficient by 10 μV/K or more up to 10¹⁹ per cm³ at 900 K, and the second set's often at heavier doping and lower temperature too. Those values, of which some even have their sign reversed, hang on the gap, and on giving electrons and holes the same relaxation time. r²SCAN usually makes a gap too narrow. HSE06 gives these bands a gap of 1.23 eV.", "The bands have a gap of 0.64 eV, against a gap of 0.68 eV without spin–orbit coupling.", "Within 0.3 eV of their top, the valence bands have maxima at Γ (one valley) and at Γ (one valley, 0.19 eV lower).", "The undoped values hang on the gap, and the coefficient above all on the assumption that electrons and holes have the same relaxation time. At 600 K they hold only for a perfect crystal, since a real one's defects can outnumber so few carriers. At 300 K the gap is too wide for the sums to give them.", "The highest power factor is sought among the dopings of 10¹⁷ to 10²¹ per cm³ that give the coefficient the carriers' own sign, and leave the Fermi level within 0.5 eV of the gap. At 300 K its coefficient is under 100 μV/K in size, so the carriers' own conduction of heat would leave a poor thermoelectric."]}, "run_times": {"this_property": ["r²SCAN+SOC single point with band energies, 4 runs (8 atoms, 5×5×5 k-mesh): from 19 s (bands at 21 k-points) to 62 s (bands at 108 k-points) on 16 vCPUs (AMD EPYC), summing to 2.6 min.", "BoltzTraP2, band interpolation and Boltzmann transport (8 atoms, 10 bands, 263 irreducible k-points): 11 s on 4 vCPUs (AMD EPYC).", "BoltzTraP2, band interpolation and search for valleys (8 atoms, 10 bands, 263 irreducible k-points): 11 s on 4 vCPUs (AMD EPYC).", "Together these used 43 vCPU-minutes."]}}